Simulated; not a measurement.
{"formula": "Ba4PaIr3O12", "space_group": "R-3m", "property": "effective masses", "method": {"name": "r²SCAN without spin–orbit coupling or phonons, as the bare bands' conductivity masses, averaged over each edge's carriers at 300 K", "program": "The DFT code and BoltzTraP2 26.3.1"}, "notes": ["A carrier's mass is the harmonic mean over directions.", "The distance to the next band is the least at one k-point, among the states within 0.1 eV of the edge.", "In reality an actinide's 5f bands are much changed by spin–orbit coupling and by correlation, which are left out, so the figures for any edge that is made of them are only a rough guide.", "Coordinates of k are in the reciprocal axes of the conventional cell.", "The remaining notes are on the crystal's structure and ground state.", "Few compounds of Pa have been made, so a missing competing phase is likelier than usual.", "Where empty 5f levels set the gap, that in r²SCAN can be far narrower than a hybrid functional's, and we haven't tested it against measurement."], "caution": "Some of these results are doubtful; see the notes after them.", "structure": {"cell": {"a": 5.891, "c": 29.408}, "sites": [["Ba", "6c", 0, 0, 0.1327], ["Ba", "6c", 0, 0, 0.2797], ["Pa", "3a", 0, 0, 0], ["Ir", "3b", 0, 0, 0.5], ["Ir", "6c", 0, 0, 0.415], ["O", "18h", 0.1592, 0.8408, 0.4582], ["O", "18h", 0.1615, 0.8385, 0.6241]], "relaxed_in": "r²SCAN", "starting_structure": "a guess, made by putting other elements into another crystal's structure, and relaxing or resizing it with learned potentials"}, "values": {"electron_mass_mₑ": 3.2, "electron_masses_by_direction_mₑ": {"in the ab plane": 17, "along c": 1.2}, "electron_density_of_states_mass_mₑ": 5.6, "effective_density_of_conduction_states_at_300_K_per_cm3": 3.4e+20, "conduction_bottom_at": "Γ", "distance_to_the_next_conduction_band_eV": 1.06, "hole_mass_mₑ": 2.1, "hole_masses_by_direction_mₑ": {"in the ab plane": 1.9, "along c": 2.4}, "hole_density_of_states_mass_mₑ": 4.0, "effective_density_of_valence_states_at_300_K_per_cm3": 2e+20, "valence_top_at": "zone-boundary point k = (0, 0.5, 1)", "distance_to_the_next_valence_band_eV": 0.16}, "ground_state": {"method": "r²SCAN", "program": "dft", "energy_above_hull_meV_per_atom": 0, "magnetic_order": "none"}, "notes_on_the_results": {"notes": ["The gap of these bands, 0.77 eV, is well under HSE06's with spin–orbit coupling, 1.55, so their edges may be other states than the real ones, or have other shapes.", "The remaining notes are on the crystal's structure and ground state.", "The crystal's relaxation began in space group C2/m with 20 atoms in the primitive cell, and ended within 0.03 Å of the higher symmetry of space group R-3m."], "on_the_method": {"known_error": "We have no test on bands as narrow as its electrons', whose masses depend strongly on the functional, and whose real carriers often hop as small polarons."}}, "run_times": {"this_property": ["r²SCAN single point with band energies, 6 runs (20 atoms, 81 k-points): from 5 s (bands at 12 k-points) to 87 s (bands at 320 k-points) on 16 vCPUs, summing to 2.6 min.", "BoltzTraP2, band interpolation and Boltzmann transport (20 atoms, 5 bands, 592 irreducible k-points): 23 s on 4 vCPUs (AMD EPYC).", "Together these used 44 vCPU-minutes."]}}